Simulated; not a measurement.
{"material": "I4/mcm CuAl₂(110) on Fm-3m RbH(100)", "family": "metals on semiconductors and insulators", "design": {"substrate": "RbH", "film": "CuAl2", "fit": 1}, "method": "One abrupt interface between two stoichiometric slabs in vacuum, at 0 K, with the film strained to the substrate. Indices are on the axes of each space group's standard setting. Each crystal was relaxed beforehand in r²SCAN+rVV10 in VASP. The learned potential PET-MAD ranked its faces and endings, and with D3 chose the arrangement, and but for magnetic metals and some other magnets set the film's thinning and inner displacements and each slab's far face, which DFT holds as they are. r²SCAN+rVV10 in our DFT code (PAW, 480 eV, dipole correction) relaxed up to 6 Å on each side of the interface, and the same atoms of each slab alone, for up to three pairs of endings. The values are those of the pair with the highest work of separation less the cost of its two cuts, which is the potential's less what the bare slabs gain in DFT. Band edges are those of the unstrained bulk crystals in HSE06, plus any spin–orbit shift from r²SCAN in VASP, lined up by the atoms' potentials in each slab's middle, and followed to the interface along any field there.", "check_against_measurements": {"summary": "The barriers were compared with published measurements on 249 pairs, whatever face was measured and with a pair's two barriers related by its measured gap, and were 0.45 eV off for electrons and 0.53 for holes (root mean square), with the largest misses on wide gaps. Their differences between two substrates under one metal beat predicting none, though for electrons only narrowly without the gaps of over 5 eV, but those between two metals on one substrate didn't: they were 0.44 eV off against 0.38, though 70% of those measured at 0.2 eV or more had the right sign. The works were compared with those of 62 pairs, mostly from liquid drops on ceramics or glass and then raised by 28% (the median by which the solid metals' calculated surface energies exceed their liquids' measured surface tensions), and were 0.76 J/m² too high on average, most of all on nitrides, SiC and diamond, and their differences were worse than predicting none (1.04 against 0.54 J/m²). The dipole is unchecked. Where two metals' barriers were calculated to differ by 0.65 eV or more, the measured difference was typically a third of that, so a ranking of metals is the calculation's, and may not hold in real contacts. The 25 electron barriers that were calculated at 0.6 eV or less, with 1.5 eV or more for holes, were 0.5 eV too low on average. About a fifth of the library was added after this comparison: most of its magnets, ordered alloys and semimetals, every crystal of over 24 atoms, and those with Pr, Nd or a noble gas. Eleven electron barriers with those metals, seven of them Cr's, were then 0.77 eV off, or 0.43 without Cr on BN, which was 2.2 eV too low. Three more were stopped unfinished.", "properties": {"electron barrier": {"bar": "missed, with an error in a change of substrate of 0.63 eV, against a bar of 0.40 and 1.31 for predicting no change", "least_change_taken_as_resolved": "0.65 eV"}, "hole barrier": {"bar": "missed, with an error in a change of substrate of 0.80 eV, against a bar of 0.40 and 1.71 for predicting no change", "least_change_taken_as_resolved": "0.8 eV"}}, "failed": {"a barrier's change between two metals on one substrate": "an error of 0.44 eV, against a bar of 0.40 and 0.38 for predicting no change", "work of separation": "an error in a change of 1.04 J/m², against a bar of 0.45 and 0.54 for predicting no change"}}, "known_limit": "Against measurements of liquid metals on crystals with a gap, this method's works of separation did worse than predicting no change. They are those of ideal, clean faces, and can be many times the measured ones, above all on diamond, SiC and nitrides. Our DFT code often warns that a k-mesh, which is shifted off Γ, lacks the crystal's symmetry. For 107 bulk crystals with that warning, the HSE06 gaps were within 0.1 eV of VASP's. Its effect on the slabs is untested.", "warnings": ["Nothing tests how far the two crystals would react in time, or whether this interface could be grown. Other faces, endings or oxygen contents can give very different values."], "caution": "Some of these results are doubtful; see the notes after them.", "substrate": {"formula": "RbH", "space_group": "Fm-3m", "lattice_lengths_A": [5.961, 5.961, 5.961], "face": "(100)", "cells_in_the_ending": 1, "outer_planes_before_relaxing": "RbH, RbH at 3.0 Å", "on_the_relaxed_bare_face": "each element's outermost atom lies at a depth of 0.0 Å for Rb and 0.1 Å for H", "hse06_gap_eV": 3.9, "r2scan_rvv10_gap_without_spin_orbit_coupling_eV": 3.24, "spin_orbit_coupling_included": true, "bare_ionisation_energy_eV": 3.98, "bare_electron_affinity_eV": 0.08}, "film": {"formula": "CuAl2", "space_group": "I4/mcm", "lattice_lengths_A": [5.99, 5.99, 4.791], "face": "(110)", "cells_in_the_ending": 1, "outer_planes_before_relaxing": "Al, Cu₂ at 0.8 Å, Al at 1.5 Å, Al₂ at 2.9 Å", "on_the_relaxed_bare_face": "each element's outermost atom lies at a depth of 0.0 Å for Al and 0.5 Å for Cu", "note": "The lattice lengths are the unstrained crystal's, and the bare levels the strained film's.", "bare_work_function_eV": 4.46}, "fit": "7 cells of CuAl₂(110) on 8 of RbH(100), with [1-10] along [011], in 142.1 Å² and 238 atoms; the film is strained by +0.5% and −0.5% in the plane and +0.1% along its normal", "values": {"electron_barrier_eV": 0.7, "hole_barrier_eV": 3.2, "work_of_separation_J_per_m2": 0.79, "shortest_distance_across_A": 1.73, "interface_dipole_eV": 3.68}, "standard_errors": {}, "definitions": {"electron_barrier_eV": "The substrate's conduction edge less the Fermi level.", "hole_barrier_eV": "The Fermi level less the substrate's valence edge.", "work_of_separation_J_per_m2": "The energy to part the interface into two relaxed slabs, with the film still strained.", "shortest_distance_across_A": "The shortest distance between an atom of the substrate and one of the film.", "interface_dipole_eV": "How far joining raises the film's levels against the substrate's, from where a common vacuum level puts them."}, "search": ["the learned potential PET-MAD, with D3's dispersion, relaxed 32 placings of 2 pairs of endings, and has a work of separation of 0.91 J/m² for this one", "RbH ends, before relaxing and in one cell of its face, in RbH, RbH at 3.0 Å", "CuAl₂ ends, before relaxing and in one cell of its face, in Al, Cu₂ at 0.8 Å, Al at 1.5 Å, Al₂ at 2.9 Å"], "other_endings": ["in the same DFT with CuAl₂ ending in Al₂, Al at 1.3 Å, Cu₂ at 2.1 Å, Al at 2.9 Å, which ranks 0.23 J/m² behind: electron barrier 1.66 eV, hole barrier 2.24 eV, dipole +2.80 eV and work of separation 0.57 J/m², with a bare work function of 4.54 eV for CuAl₂ and Al–H nearest across (its joined cell's furthest atom, of H, moved 1.75 Å; less sure, for a rearranged joined cell)"], "bonding": "shortest distance across 1.73 Å (Al–H, the film's atom first); contacts within 1.17 times their covalent radii and 0.7 Å of both atoms' shortest: Al–H 3.5 per nm² at 1.73–1.77 Å, Cu–Rb 8.4 per nm² at 3.30–3.65 Å, Al–Rb 2.8 per nm² at 3.60 Å", "structure": {"cell_A": [[-8.43, 0.0, 0.0], [-4.215, -16.859, 0.0], [0.0, 0.0, 46.08]], "symbols": "Rb H Rb H Rb H Rb H Rb H Rb H Rb H Rb H Rb H Rb H Rb H Rb H Rb H Rb H Rb H Rb H Rb H Rb H Rb H Rb H Rb H Rb H Rb H Rb H Rb H Rb H Rb H Rb H Rb H Rb H Rb H Rb H Rb H Rb H Rb H Rb H Rb H Rb H Rb H Rb H Rb H Rb H Rb H Rb H Rb H Rb H Rb H Rb H Rb H Rb H Rb H Rb H Rb H Rb H Rb H Rb H Al Al Al Cu Cu Al Al Al Al Cu Cu Al Al Al Al Cu Cu Al Al Al Al Cu Cu Al Al Al Al Cu Cu Al Al Al Al Cu Cu Al Al Al Al Cu Cu Al Al Al Al Cu Cu Al Al Al Al Cu Cu Al Al Al Al Cu Cu Al Al Al Al Cu Cu Al Al Al Al Cu Cu Al Al Al Al Cu Cu Al Al Al Al Cu Cu Al Al Al Al Cu Cu Al Al Al Al Cu Cu Al Al Al Al Cu Cu Al Al Al Al Cu Cu Al Al Al Al Cu Cu Al Al Al Al Cu Cu Al Al Al Al Cu Cu Al", "substrate_atoms": 112, "positions_from_the_learned_potential_A": [[-8.43, -12.65, 7.12], [-6.33, -10.54, 7.19], [-6.31, -10.53, 10.1], [-8.43, -12.64, 10.08], [-8.43, -12.64, 13.08], [-6.32, -10.54, 13.08], [-6.32, -10.54, 16.06], [-8.43, -12.64, 16.06], [-8.43, -12.64, 19.04], [-6.32, -10.54, 19.04], [-6.32, -10.61, 21.93], [-8.5, -12.59, 22.12], [-8.33, -12.91, 25.1], [-6.3, -11.35, 25.92], [-8.43, -8.43, 7.12], [-6.33, -6.33, 7.19], [-6.31, -6.31, 10.1], [-8.43, -8.43, 10.08], [-8.43, -8.43, 13.08], [-6.32, -6.32, 13.08], [-6.32, -6.32, 16.06], [-8.43, -8.43, 16.06], [-8.43, -8.43, 19.04], [-6.32, -6.32, 19.04], [-6.33, -6.33, 21.91], [-8.37, -8.5, 22.13], [-8.49, -8.14, 25.11], [-6.3, -6.63, 25.88], [-8.43, -4.22, 7.12], [-6.33, -2.11, 7.19], [-6.31, -2.1, 10.1], [-8.43, -4.21, 10.08], [-8.43, -4.21, 13.08], [-6.32, -2.11, 13.08], [-6.32, -2.11, 16.06], [-8.43, -4.21, 16.06], [-8.43, -4.21, 19.04], [-6.32, -2.11, 19.04], [-6.33, -2.11, 21.97], [-8.33, -4.24, 22.08], [-8.53, -4.13, 25.15], [-6.3, -2.1, 25.82], [-4.22, -12.65, 7.12], [-10.54, -10.54, 7.19], [-10.53, -10.53, 10.1], [-4.22, -12.64, 10.08], [-4.21, -12.64, 13.08], [-10.54, -10.54, 13.08], [-10.54, -10.54, 16.06], [-4.21, -12.64, 16.06], [-4.21, -12.64, 19.04], [-10.54, -10.54, 19.04], [-10.53, -10.47, 21.93], [-4.15, -12.59, 22.12], [-4.26, -12.91, 25.1], [-10.51, -9.71, 25.93], [-4.22, -8.43, 7.12], [-2.11, -6.33, 7.19], [-2.1, -6.31, 10.1], [-4.22, -8.43, 10.08], [-4.21, -8.43, 13.08], [-2.11, -6.32, 13.08], [-2.11, -6.32, 16.06], [-4.21, -8.43, 16.06], [-4.21, -8.43, 19.04], [-2.11, -6.32, 19.04], [-2.11, -6.25, 21.94], [-4.29, -8.49, 22.13], [-4.12, -8.15, 25.11], [-2.09, -6.21, 24.64], [-4.22, -4.22, 7.12], [-2.11, -2.11, 7.19], [-2.1, -2.1, 10.1], [-4.22, -4.21, 10.08], [-4.21, -4.21, 13.08], [-2.11, -2.11, 13.08], [-2.11, -2.11, 16.06], [-4.21, -4.21, 16.06], [-4.21, -4.21, 19.04], [-2.11, -2.11, 19.04], [-2.11, -2.12, 21.95], [-4.33, -4.24, 22.09], [-4.08, -4.14, 25.15], [-2.08, -2.09, 24.66], [-4.22, -0.0, 7.12], [-6.33, -14.76, 7.19], [-6.31, -14.74, 10.1], [-8.43, -16.86, 10.08], [-4.21, -0.0, 13.08], [-6.32, -14.75, 13.08], [-6.32, -14.75, 16.06], [-4.21, -0.0, 16.06], [-4.21, -0.0, 19.04], [-6.32, -14.75, 19.04], [-6.33, -14.84, 21.94], [-8.54, -16.85, 22.09], [-4.07, -0.06, 25.15], [-6.29, -14.83, 24.64], [-0.0, -0.0, 7.12], [-10.54, -14.76, 7.19], [-10.53, -14.74, 10.1], [-4.22, -16.86, 10.08], [0.0, 0.0, 13.08], [-10.54, -14.75, 13.08], [-10.54, -14.75, 16.06], [0.0, 0.0, 16.06], [0.0, 0.0, 19.04], [-10.54, -14.75, 19.04], [-10.54, -14.75, 21.91], [-12.55, -16.85, 22.08], [-0.09, -0.06, 25.15], [-10.51, -14.44, 25.87], [-3.46, -9.32, 38.96], [-9.14, -9.33, 38.96], [-10.52, -11.73, 37.7], [-4.19, -8.12, 36.82], [-4.2, -10.53, 36.83], [-10.52, -9.32, 36.12], [-3.43, -11.73, 34.73], [-9.17, -11.73, 34.73], [-10.51, -9.32, 33.4], [-4.19, -10.52, 32.63], [-4.2, -8.12, 32.64], [-10.51, -11.73, 31.79], [-3.44, -9.32, 30.53], [-9.15, -9.32, 30.53], [-10.51, -11.78, 29.03], [-8.41, -10.54, 28.44], [-8.42, -12.92, 28.41], [-10.51, -9.49, 27.61], [-7.67, -6.91, 38.96], [-4.93, -6.92, 38.96], [-6.3, -9.32, 37.7], [-8.41, -5.71, 36.82], [-8.41, -8.12, 36.83], [-6.3, -6.91, 36.12], [-7.64, -9.32, 34.73], [-4.95, -9.32, 34.73], [-6.3, -6.91, 33.4], [-8.4, -8.12, 32.64], [-8.41, -5.72, 32.63], [-6.3, -9.31, 31.79], [-7.65, -6.94, 30.54], [-4.94, -6.94, 30.54], [-6.3, -9.3, 29.03], [-4.21, -8.15, 28.4], [-4.19, -10.53, 28.44], [-6.3, -6.85, 27.61], [-3.46, -4.5, 38.96], [-9.14, -4.51, 38.96], [-2.09, -6.91, 37.7], [-4.19, -3.3, 36.82], [-4.2, -5.71, 36.83], [-2.09, -4.51, 36.12], [-3.43, -6.91, 34.73], [-9.17, -6.91, 34.73], [-2.08, -4.5, 33.4], [-4.19, -5.72, 32.63], [-4.2, -3.3, 32.65], [-2.08, -6.94, 31.8], [-3.48, -4.5, 30.56], [-9.12, -4.51, 30.57], [-2.08, -7.11, 29.02], [-8.4, -5.75, 28.45], [-8.39, -8.15, 28.41], [-2.08, -4.56, 28.18], [-7.67, -2.1, 38.96], [-4.93, -2.1, 38.96], [-6.3, -4.5, 37.7], [-8.41, -0.89, 36.82], [-8.41, -3.3, 36.83], [-6.3, -2.1, 36.12], [-7.64, -4.5, 34.73], [-4.95, -4.5, 34.73], [-6.3, -2.09, 33.4], [-8.4, -3.31, 32.65], [-8.4, -0.88, 32.64], [-6.3, -4.51, 31.78], [-7.65, -2.1, 30.56], [-4.94, -2.09, 30.55], [-6.3, -4.51, 29.02], [-4.21, -3.3, 28.44], [-4.2, -5.75, 28.45], [-6.29, -2.11, 27.56], [-7.67, -16.55, 38.96], [-4.93, -16.55, 38.96], [-2.09, -2.09, 37.7], [-8.41, -15.34, 36.82], [-4.2, -0.89, 36.83], [-6.3, -16.55, 36.12], [-3.43, -2.09, 34.73], [-0.74, -2.09, 34.73], [-6.3, -16.54, 33.4], [-4.2, -0.88, 32.65], [-8.4, -15.33, 32.63], [-2.08, -2.09, 31.9], [-7.68, -16.55, 30.56], [-4.9, -16.55, 30.56], [-2.08, -2.1, 29.19], [-8.38, -0.91, 28.44], [-8.39, -3.3, 28.45], [-6.29, -16.51, 28.18], [-11.89, -14.14, 38.96], [-9.14, -14.14, 38.96], [-10.52, -16.55, 37.7], [-4.19, -12.93, 36.82], [-4.2, -15.34, 36.83], [-10.52, -14.14, 36.12], [-11.86, -16.55, 34.73], [-9.17, -16.54, 34.73], [-10.51, -14.13, 33.4], [-4.2, -15.33, 32.63], [-4.19, -12.92, 32.64], [-10.51, -16.54, 31.78], [-11.87, -14.12, 30.54], [-9.16, -14.12, 30.53], [-10.51, -16.57, 29.02], [-8.41, -15.32, 28.45], [-4.21, -0.91, 28.44], [-10.51, -14.22, 27.6], [-7.67, -11.73, 38.96], [-4.93, -11.73, 38.96], [-6.3, -14.14, 37.7], [-8.41, -10.52, 36.82], [-8.41, -12.93, 36.83], [-6.3, -11.73, 36.12], [-7.64, -14.14, 34.73], [-4.95, -14.14, 34.73], [-6.3, -11.73, 33.4], [-8.41, -12.92, 32.64], [-8.41, -10.52, 32.63], [-6.3, -14.1, 31.8], [-7.66, -11.73, 30.53], [-4.93, -11.73, 30.53], [-6.29, -13.96, 29.02], [-4.17, -12.92, 28.4], [-4.18, -15.32, 28.45], [-6.29, -11.59, 27.61]], "relaxed_positions_A": [[-8.43, -12.65, 7.12], [-6.33, -10.54, 7.19], [-6.31, -10.53, 10.1], [-8.43, -12.64, 10.08], [-8.43, -12.64, 13.08], [-6.32, -10.54, 13.08], [-6.32, -10.54, 16.06], [-8.43, -12.64, 16.06], [-8.43, -12.64, 19.04], [-6.32, -10.54, 19.04], [-6.32, -10.62, 22.02], [-8.5, -12.59, 22.07], [-8.33, -12.9, 25.11], [-6.3, -11.32, 25.91], [-8.43, -8.43, 7.12], [-6.33, -6.33, 7.19], [-6.31, -6.31, 10.1], [-8.43, -8.43, 10.08], [-8.43, -8.43, 13.08], [-6.32, -6.32, 13.08], [-6.32, -6.32, 16.06], [-8.43, -8.43, 16.06], [-8.43, -8.43, 19.04], [-6.32, -6.32, 19.04], [-6.32, -6.33, 21.98], [-8.36, -8.49, 22.07], [-8.49, -8.15, 25.11], [-6.3, -6.62, 25.85], [-8.43, -4.22, 7.12], [-6.33, -2.11, 7.19], [-6.31, -2.1, 10.1], [-8.43, -4.21, 10.08], [-8.43, -4.21, 13.08], [-6.32, -2.11, 13.08], [-6.32, -2.11, 16.06], [-8.43, -4.21, 16.06], [-8.43, -4.21, 19.04], [-6.32, -2.11, 19.04], [-6.32, -2.11, 22.03], [-8.32, -4.24, 22.0], [-8.52, -4.15, 25.17], [-6.3, -2.1, 25.8], [-4.22, -12.65, 7.12], [-10.54, -10.54, 7.19], [-10.53, -10.53, 10.1], [-4.22, -12.64, 10.08], [-4.21, -12.64, 13.08], [-10.54, -10.54, 13.08], [-10.54, -10.54, 16.06], [-4.21, -12.64, 16.06], [-4.21, -12.64, 19.04], [-10.54, -10.54, 19.04], [-10.53, -10.46, 22.01], [-4.14, -12.58, 22.07], [-4.26, -12.9, 25.11], [-10.51, -9.75, 25.91], [-4.22, -8.43, 7.12], [-2.11, -6.33, 7.19], [-2.1, -6.31, 10.1], [-4.22, -8.43, 10.08], [-4.21, -8.43, 13.08], [-2.11, -6.32, 13.08], [-2.11, -6.32, 16.06], [-4.21, -8.43, 16.06], [-4.21, -8.43, 19.04], [-2.11, -6.32, 19.04], [-2.1, -6.23, 21.91], [-4.28, -8.49, 22.07], [-4.12, -8.16, 25.11], [-2.09, -6.24, 24.57], [-4.22, -4.22, 7.12], [-2.11, -2.11, 7.19], [-2.1, -2.1, 10.1], [-4.22, -4.21, 10.08], [-4.21, -4.21, 13.08], [-2.11, -2.11, 13.08], [-2.11, -2.11, 16.06], [-4.21, -4.21, 16.06], [-4.21, -4.21, 19.04], [-2.11, -2.11, 19.04], [-2.11, -2.11, 21.94], [-4.32, -4.24, 22.01], [-4.09, -4.15, 25.18], [-2.09, -2.1, 24.61], [-4.22, -0.0, 7.12], [-6.33, -14.76, 7.19], [-6.31, -14.74, 10.1], [-8.43, -16.86, 10.08], [-4.21, 0.0, 13.08], [-6.32, -14.75, 13.08], [-6.32, -14.75, 16.06], [-4.21, 0.0, 16.06], [-4.21, 0.0, 19.04], [-6.32, -14.75, 19.04], [-6.32, -14.85, 21.91], [-8.53, -16.84, 22.01], [-4.09, -0.05, 25.18], [-6.3, -14.82, 24.57], [-0.0, -0.0, 7.12], [-10.54, -14.76, 7.19], [-10.53, -14.74, 10.1], [-4.22, -16.86, 10.08], [0.0, 0.0, 13.08], [-10.54, -14.75, 13.08], [-10.54, -14.75, 16.06], [0.0, 0.0, 16.06], [0.0, 0.0, 19.04], [-10.54, -14.75, 19.04], [-10.54, -14.75, 21.98], [-12.54, -16.84, 22.0], [-0.08, -0.04, 25.17], [-10.51, -14.44, 25.85], [-3.46, -9.33, 39.02], [-9.14, -9.33, 39.02], [-10.51, -11.74, 37.76], [-4.19, -8.12, 36.89], [-4.19, -10.53, 36.89], [-10.51, -9.33, 36.18], [-3.43, -11.74, 34.79], [-9.16, -11.74, 34.79], [-10.51, -9.33, 33.46], [-4.19, -10.53, 32.67], [-4.19, -8.13, 32.67], [-10.51, -11.73, 31.87], [-3.44, -9.32, 30.54], [-9.15, -9.33, 30.54], [-10.51, -11.78, 29.04], [-8.4, -10.53, 28.46], [-8.41, -12.92, 28.41], [-10.51, -9.47, 27.62], [-7.67, -6.92, 39.02], [-4.93, -6.93, 39.02], [-6.3, -9.33, 37.76], [-8.4, -5.72, 36.89], [-8.41, -8.13, 36.89], [-6.3, -6.92, 36.18], [-7.64, -9.33, 34.79], [-4.95, -9.33, 34.79], [-6.3, -6.92, 33.46], [-8.4, -8.13, 32.67], [-8.41, -5.72, 32.66], [-6.29, -9.34, 31.87], [-7.65, -6.93, 30.54], [-4.94, -6.94, 30.54], [-6.29, -9.29, 29.04], [-4.2, -8.14, 28.41], [-4.19, -10.53, 28.46], [-6.3, -6.84, 27.6], [-3.46, -4.51, 39.02], [-9.14, -4.52, 39.02], [-2.08, -6.92, 37.76], [-4.19, -3.31, 36.89], [-4.19, -5.72, 36.89], [-2.08, -4.51, 36.18], [-3.43, -6.92, 34.79], [-9.16, -6.92, 34.79], [-2.08, -4.51, 33.46], [-4.19, -5.72, 32.67], [-4.19, -3.31, 32.68], [-2.08, -6.95, 31.88], [-3.46, -4.51, 30.57], [-9.13, -4.51, 30.57], [-2.08, -7.06, 29.03], [-8.4, -5.74, 28.45], [-8.39, -8.14, 28.41], [-2.08, -4.54, 28.14], [-7.67, -2.1, 39.02], [-4.93, -2.11, 39.02], [-6.3, -4.51, 37.76], [-8.4, -0.9, 36.89], [-8.41, -3.31, 36.89], [-6.3, -2.11, 36.18], [-7.64, -4.51, 34.79], [-4.95, -4.51, 34.79], [-6.3, -2.1, 33.46], [-8.4, -3.31, 32.68], [-8.4, -0.89, 32.68], [-6.3, -4.52, 31.86], [-7.65, -2.1, 30.57], [-4.94, -2.1, 30.57], [-6.29, -4.5, 29.03], [-4.21, -3.3, 28.46], [-4.2, -5.74, 28.45], [-6.3, -2.1, 27.58], [-7.67, -16.56, 39.02], [-4.93, -16.56, 39.02], [-2.08, -2.1, 37.76], [-8.4, -15.35, 36.89], [-4.19, -0.9, 36.89], [-6.3, -16.56, 36.18], [-3.43, -2.1, 34.79], [-0.73, -2.1, 34.79], [-6.3, -16.55, 33.46], [-4.19, -0.89, 32.68], [-8.4, -15.34, 32.66], [-2.08, -2.1, 31.93], [-7.68, -16.55, 30.57], [-4.91, -16.55, 30.57], [-2.08, -2.1, 29.21], [-8.39, -0.91, 28.46], [-8.39, -3.3, 28.46], [-6.3, -16.52, 28.14], [-11.89, -14.15, 39.02], [-9.14, -14.15, 39.02], [-10.51, -16.55, 37.76], [-4.19, -12.94, 36.89], [-4.19, -15.35, 36.89], [-10.51, -14.15, 36.18], [-11.86, -16.55, 34.79], [-9.16, -16.55, 34.79], [-10.51, -14.14, 33.46], [-4.19, -15.34, 32.67], [-4.18, -12.93, 32.67], [-10.51, -16.54, 31.86], [-11.87, -14.12, 30.54], [-9.16, -14.13, 30.54], [-10.51, -16.56, 29.03], [-8.41, -15.32, 28.45], [-4.21, -0.91, 28.46], [-10.51, -14.23, 27.6], [-7.67, -11.74, 39.02], [-4.93, -11.74, 39.02], [-6.3, -14.15, 37.76], [-8.4, -10.53, 36.89], [-8.41, -12.94, 36.89], [-6.3, -11.74, 36.18], [-7.64, -14.15, 34.79], [-4.95, -14.14, 34.79], [-6.3, -11.73, 33.46], [-8.41, -12.93, 32.67], [-8.4, -10.53, 32.67], [-6.29, -14.11, 31.88], [-7.65, -11.73, 30.54], [-4.93, -11.74, 30.54], [-6.29, -14.0, 29.03], [-4.18, -12.92, 28.41], [-4.18, -15.32, 28.45], [-6.29, -11.6, 27.62]], "largest_force_eV_per_A": 0.048}, "notes_on_the_results": {"warnings": ["The joined cell has rearranged, moving an atom of H in RbH by 1.2 Å, and another search could end elsewhere.", "The crystals have begun to react or mix, and the values include that. These atoms have lost at least half of their shortest bonds to their own crystal, and are bonded to the other: 2 H of RbH (from Rb to Al)."]}, "run_times": ["structure search with the learned potential PET-MAD and D3 (238 atoms): 606 s on 16 vCPUs (AMD EPYC).", "r²SCAN+rVV10 potentials and edges of a bulk crystal in our DFT code (2 atoms): 5 s on 16 vCPUs (AMD EPYC).", "HSE06 band edges of a bulk crystal in our DFT code (2 atoms): 5 s on 16 vCPUs (AMD EPYC).", "r²SCAN+rVV10 relaxation of a slab in our DFT code, 5 runs (112 to 238 atoms): 63 to 773 s each on 16 vCPUs (AMD EPYC).", "r²SCAN+rVV10 single point of a slab in our DFT code, 5 runs (112 to 238 atoms): 80 to 367 s each on 16 vCPUs (AMD EPYC, Intel Xeon)."]}